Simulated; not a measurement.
{"material": "P-3m1 Ag₂BaS₂(0001) on F-43m SiC(110)", "family": "junctions of semiconductors and insulators", "design": {"substrate": "SiC", "film": "Ag2BaS2", "fit": 1}, "method": "One abrupt interface between two stoichiometric slabs in vacuum, at 0 K, with the film strained to the substrate. Indices are on the axes of each space group's standard setting. Each crystal was relaxed beforehand in r²SCAN+rVV10 in VASP. The learned potential PET-MAD ranked its faces and endings, and with D3 chose the arrangement, and but for magnetic metals and some other magnets set the film's thinning and inner displacements and each slab's far face, which DFT holds as they are. r²SCAN+rVV10 in our DFT code (PAW, 480 eV, dipole correction) relaxed up to 6 Å on each side of the interface, and the same atoms of each slab alone, for up to three pairs of endings. The values are those of the pair with the highest work of separation less the cost of its two cuts, which is the potential's less what the bare slabs gain in DFT. Band edges are those of the unstrained bulk crystals in HSE06, plus any spin–orbit shift from r²SCAN in VASP, lined up by the atoms' potentials in each slab's middle, and followed to the interface along any field there.", "check_against_measurements": {"summary": "The valence offsets were compared with published measurements on 103 pairs, whatever face was measured, and the conduction offsets on 40, many of them derived from measured gaps. They were 0.91 and 0.93 eV off (root mean square). Half of the valence offsets were within 0.38 eV, but 19 missed by over 1 eV, and the worst by 3.9 eV. Sorted afterwards, those with a face that is said to be made neutral by a partly filled plane, or with a warning of a field, did no better than predicting no change, and those with a gap of over 6 eV were about 1.2 eV off. The work and the dipole are unchecked. About a fifth of the library was added after this comparison: most of its magnets, ordered alloys and semimetals, every crystal of over 24 atoms, and those with Pr, Nd or a noble gas.", "properties": {"valence offset": {"bar": "missed, with a mean error in a change of 0.92 eV, against a bar of 0.35 and 1.76 for predicting no change", "least_change_taken_as_resolved": "0.95 eV"}, "conduction offset": {"bar": "missed, with a mean error in a change of 0.70 eV, against a bar of 0.35 and 1.42 for predicting no change", "least_change_taken_as_resolved": "0.95 eV"}}}, "known_limit": "Our DFT code often warns that a k-mesh, which is shifted off Γ, lacks the crystal's symmetry. For 107 bulk crystals with that warning, the HSE06 gaps were within 0.1 eV of VASP's. Its effect on the slabs is untested.", "warnings": ["Nothing tests how far the two crystals would react in time, or whether this interface could be grown. Other faces, endings or oxygen contents can give very different values."], "caution": "Some of these results are doubtful; see the notes after them.", "substrate": {"formula": "SiC", "space_group": "F-43m", "lattice_lengths_A": [4.35, 4.35, 4.35], "face": "(110)", "cells_in_the_ending": 1, "outer_planes_before_relaxing": "SiC, SiC at 1.5 Å", "on_the_relaxed_bare_face": "each element's outermost atom lies at a depth of 0.0 Å for C and 0.2 Å for Si", "hse06_gap_eV": 2.22, "r2scan_rvv10_gap_without_spin_orbit_coupling_eV": 1.68, "spin_orbit_coupling_included": false, "bare_ionisation_energy_eV": 6.71, "bare_electron_affinity_eV": 4.49}, "film": {"formula": "Ag2BaS2", "space_group": "P-3m1", "lattice_lengths_A": [4.353, 4.353, 7.203], "face": "(0001)", "cells_in_the_ending": 1, "outer_planes_before_relaxing": "Ag, S at 0.9 Å, Ba at 2.7 Å", "on_the_relaxed_bare_face": "each element's outermost atom lies at a depth of 0.0 Å for Ag, 0.5 Å for S and 2.4 Å for Ba", "note": "The lattice lengths are the unstrained crystal's, and the bare levels the strained film's.", "hse06_gap_eV": 1.99, "r2scan_rvv10_gap_without_spin_orbit_coupling_eV": 1.36, "spin_orbit_coupling_included": true, "bare_ionisation_energy_eV": 5.61, "bare_electron_affinity_eV": 3.62}, "fit": "4 cells of Ag₂BaS₂(0001) on 5 of SiC(110), with [11-20] along [001], in 66.9 Å² and 200 atoms; the film is strained by +2.0% and −0.1% in the plane and −0.8% along its normal", "values": {"valence_offset_eV": 0.54, "conduction_offset_eV": 0.31, "work_of_separation_J_per_m2": 1.15, "shortest_distance_across_A": 2.19, "interface_dipole_eV": -0.56, "alignment": "staggered (type II), with the lower conduction edge in SiC and the higher valence edge in Ag₂BaS₂"}, "standard_errors": {}, "definitions": {"valence_offset_eV": "The film's valence edge less the substrate's.", "conduction_offset_eV": "The film's conduction edge less the substrate's.", "work_of_separation_J_per_m2": "The energy to part the interface into two relaxed slabs, with the film still strained.", "shortest_distance_across_A": "The shortest distance between an atom of the substrate and one of the film.", "interface_dipole_eV": "How far joining raises the film's levels against the substrate's, from where a common vacuum level puts them."}, "search": ["the learned potential PET-MAD, with D3's dispersion, relaxed 32 placings, and has a work of separation of 1.15 J/m² for this one", "SiC ends, before relaxing and in one cell of its face, in SiC, SiC at 1.5 Å", "Ag₂BaS₂ ends, before relaxing and in one cell of its face, in Ag, S at 0.9 Å, Ba at 2.7 Å"], "other_endings": [], "bonding": "shortest distance across 2.19 Å (Ag–C, the film's atom first); contacts within 1.17 times their covalent radii and 0.7 Å of both atoms' shortest: Ag–C 6.0 per nm² at 2.19–2.47 Å, S–Si 1.5 per nm² at 2.24 Å, Ag–Si 3.0 per nm² at 2.44–2.58 Å", "structure": {"cell_A": [[0.0, 4.35, 0.0], [-15.381, 0.0, 0.0], [0.0, 0.0, 60.48]], "symbols": "Si C Si C Si C Si C Si C Si C Si C Si C Si C Si C Si C Si C Si C Si C Si C Si C Si C Si C Si C Si C Si C Si C Si C Si C Si C Si C Si C Si C Si C Si C Si C Si C Si C Si C Si C Si C Si C Si C Si C Si C Si C Si C Si C Si C Si C Si C Si C Si C Si C Si C Si C Si C Si C Si C Si C Si C Si C Si C Si C Si C Ag S Ba S Ag Ag S Ba S Ag Ag S Ba S Ag Ag S Ba S Ag Ag S Ba S Ag Ag S Ba S Ag Ag S Ba S Ag Ag S Ba S Ag Ag S Ba S Ag Ag S Ba S Ag Ag S Ba S Ag Ag S Ba S Ag Ag S Ba S Ag Ag S Ba S Ag Ag S Ba S Ag Ag S Ba S Ag", "substrate_atoms": 120, "positions_from_the_learned_potential_A": [[-10.77, 1.95, 7.72], [-12.31, 1.13, 7.48], [-12.31, 0.0, 8.95], [-10.77, 3.29, 8.99], [-10.77, 2.17, 10.56], [-12.31, 1.08, 10.53], [-12.31, 0.0, 12.07], [-10.77, 3.27, 12.08], [-10.77, 2.18, 13.61], [-12.3, 1.09, 13.61], [-12.3, 0.0, 15.15], [-10.77, 3.26, 15.15], [-10.77, 2.18, 16.69], [-12.3, 1.09, 16.69], [-12.3, 0.0, 18.22], [-10.77, 3.26, 18.22], [-10.76, 2.17, 19.74], [-12.31, 1.09, 19.75], [-12.31, 4.34, 21.26], [-10.77, 3.27, 21.26], [-10.76, 2.16, 22.77], [-12.28, 1.1, 22.81], [-12.27, 4.18, 24.15], [-10.75, 3.19, 24.32], [-7.69, 1.95, 7.72], [-9.23, 1.13, 7.48], [-9.23, 0.0, 8.95], [-7.69, 3.29, 8.99], [-7.69, 2.17, 10.56], [-9.23, 1.08, 10.53], [-9.23, 0.0, 12.07], [-7.69, 3.27, 12.08], [-7.69, 2.18, 13.61], [-9.23, 1.09, 13.61], [-9.23, 0.0, 15.15], [-7.69, 3.26, 15.15], [-7.69, 2.18, 16.69], [-9.23, 1.09, 16.69], [-9.23, 0.0, 18.22], [-7.69, 3.26, 18.22], [-7.68, 2.18, 19.75], [-9.22, 1.09, 19.74], [-9.22, 4.34, 21.26], [-7.69, 3.26, 21.28], [-7.71, 2.19, 22.86], [-9.24, 1.1, 22.79], [-9.26, 4.22, 24.18], [-7.72, 3.34, 24.31], [-4.62, 1.95, 7.72], [-6.15, 1.13, 7.48], [-6.15, 0.0, 8.95], [-4.62, 3.29, 8.99], [-4.62, 2.17, 10.56], [-6.15, 1.08, 10.53], [-6.15, 0.0, 12.07], [-4.62, 3.27, 12.08], [-4.61, 2.18, 13.61], [-6.15, 1.09, 13.61], [-6.15, 0.0, 15.15], [-4.61, 3.26, 15.15], [-4.61, 2.18, 16.69], [-6.15, 1.09, 16.69], [-6.15, 0.0, 18.22], [-4.61, 3.26, 18.22], [-4.6, 2.18, 19.78], [-6.15, 1.09, 19.75], [-6.14, 0.0, 21.27], [-4.61, 3.26, 21.33], [-4.6, 2.18, 22.92], [-6.16, 1.15, 22.82], [-6.16, 4.18, 24.07], [-4.65, 3.3, 24.38], [-1.54, 1.95, 7.72], [-3.08, 1.13, 7.48], [-3.08, 0.0, 8.95], [-1.54, 3.29, 8.99], [-1.54, 2.17, 10.56], [-3.08, 1.08, 10.53], [-3.08, 0.0, 12.07], [-1.54, 3.27, 12.08], [-1.54, 2.18, 13.61], [-3.08, 1.09, 13.61], [-3.08, 0.0, 15.15], [-1.54, 3.26, 15.15], [-1.54, 2.18, 16.69], [-3.08, 1.09, 16.69], [-3.08, 0.0, 18.22], [-1.54, 3.26, 18.22], [-1.55, 2.18, 19.77], [-3.08, 1.08, 19.79], [-3.08, 0.01, 21.36], [-1.55, 3.26, 21.31], [-1.56, 2.17, 22.87], [-3.07, 1.08, 22.96], [-3.09, 4.23, 24.53], [-1.52, 3.27, 24.36], [-13.85, 1.95, 7.72], [-0.0, 1.13, 7.48], [-0.0, 0.0, 8.95], [-13.84, 3.29, 8.99], [-13.84, 2.17, 10.56], [-0.0, 1.08, 10.53], [-0.0, 0.0, 12.07], [-13.84, 3.27, 12.08], [-13.84, 2.18, 13.61], [0.0, 1.09, 13.61], [-15.38, 0.0, 15.15], [-13.84, 3.26, 15.15], [-13.84, 2.18, 16.69], [-15.38, 1.09, 16.69], [0.0, 0.0, 18.22], [-13.84, 3.26, 18.22], [-13.85, 2.17, 19.76], [-0.0, 1.09, 19.76], [-0.01, 4.34, 21.28], [-13.84, 3.25, 21.3], [-13.83, 2.16, 22.87], [-15.38, 1.12, 22.83], [-0.01, 4.18, 24.14], [-13.83, 3.34, 24.31], [-14.78, 1.75, 53.0], [-13.48, 3.93, 52.55], [-0.66, 3.93, 50.63], [-14.74, 1.75, 48.81], [-13.45, 3.92, 47.93], [-14.75, 1.75, 46.16], [-13.47, 3.93, 45.3], [-0.64, 3.93, 43.47], [-14.73, 1.75, 41.65], [-13.45, 3.92, 40.78], [-14.75, 1.75, 39.01], [-13.47, 3.93, 38.15], [-0.64, 3.93, 36.33], [-14.73, 1.75, 34.5], [-13.45, 3.92, 33.64], [-14.75, 1.75, 31.87], [-13.51, 3.98, 31.02], [-0.64, 3.97, 29.08], [-14.52, 1.76, 27.56], [-13.37, 3.95, 26.5], [-10.93, 3.92, 53.0], [-9.63, 1.75, 52.55], [-12.19, 1.75, 50.63], [-10.89, 3.92, 48.81], [-9.6, 1.75, 47.93], [-10.91, 3.92, 46.16], [-9.62, 1.75, 45.3], [-12.18, 1.75, 43.47], [-10.89, 3.93, 41.65], [-9.6, 1.75, 40.78], [-10.91, 3.92, 39.01], [-9.62, 1.75, 38.15], [-12.18, 1.75, 36.33], [-10.89, 3.93, 34.5], [-9.6, 1.75, 33.64], [-10.91, 3.92, 31.87], [-9.56, 1.63, 31.04], [-12.11, 1.85, 29.31], [-10.92, 4.1, 27.46], [-10.58, 1.66, 25.91], [-7.09, 1.75, 53.0], [-5.79, 3.93, 52.55], [-8.35, 3.93, 50.63], [-7.05, 1.75, 48.81], [-5.75, 3.92, 47.93], [-7.06, 1.75, 46.16], [-5.78, 3.93, 45.3], [-8.33, 3.93, 43.47], [-7.04, 1.75, 41.65], [-5.75, 3.92, 40.78], [-7.06, 1.75, 39.01], [-5.78, 3.93, 38.15], [-8.33, 3.93, 36.33], [-7.04, 1.75, 34.5], [-5.75, 3.92, 33.64], [-7.06, 1.75, 31.87], [-5.7, 3.94, 30.95], [-8.32, 3.71, 29.11], [-6.94, 1.38, 27.46], [-6.12, 3.48, 26.42], [-3.24, 3.92, 53.0], [-1.94, 1.75, 52.55], [-4.5, 1.75, 50.63], [-3.2, 3.92, 48.81], [-1.91, 1.75, 47.93], [-3.22, 3.92, 46.16], [-1.93, 1.75, 45.3], [-4.49, 1.75, 43.47], [-3.2, 3.93, 41.65], [-1.91, 1.75, 40.78], [-3.22, 3.92, 39.01], [-1.93, 1.75, 38.15], [-4.49, 1.75, 36.33], [-3.2, 3.93, 34.5], [-1.91, 1.75, 33.64], [-3.22, 3.92, 31.87], [-1.92, 1.77, 30.95], [-4.46, 1.77, 29.05], [-3.03, 0.46, 26.65], [-1.08, 1.95, 26.07]], "relaxed_positions_A": [[-10.77, 1.95, 7.72], [-12.31, 1.13, 7.48], [-12.31, 0.0, 8.95], [-10.77, 3.29, 8.99], [-10.77, 2.17, 10.56], [-12.31, 1.08, 10.53], [-12.31, 0.0, 12.07], [-10.77, 3.27, 12.08], [-10.77, 2.18, 13.61], [-12.3, 1.09, 13.61], [-12.3, 0.0, 15.15], [-10.77, 3.26, 15.15], [-10.77, 2.18, 16.69], [-12.3, 1.09, 16.69], [-12.3, 0.0, 18.22], [-10.77, 3.26, 18.22], [-10.77, 2.18, 19.75], [-12.31, 1.09, 19.76], [-12.31, 4.34, 21.27], [-10.77, 3.27, 21.26], [-10.76, 2.17, 22.78], [-12.29, 1.11, 22.82], [-12.26, 4.23, 24.19], [-10.76, 3.21, 24.3], [-7.69, 1.95, 7.72], [-9.23, 1.13, 7.48], [-9.23, 0.0, 8.95], [-7.69, 3.29, 8.99], [-7.69, 2.17, 10.56], [-9.23, 1.08, 10.53], [-9.23, 0.0, 12.07], [-7.69, 3.27, 12.08], [-7.69, 2.18, 13.61], [-9.23, 1.09, 13.61], [-9.23, 0.0, 15.15], [-7.69, 3.26, 15.15], [-7.69, 2.18, 16.69], [-9.23, 1.09, 16.69], [-9.23, 0.0, 18.22], [-7.69, 3.26, 18.22], [-7.68, 2.18, 19.76], [-9.23, 1.1, 19.75], [-9.22, 4.34, 21.27], [-7.69, 3.26, 21.29], [-7.71, 2.19, 22.88], [-9.24, 1.1, 22.81], [-9.24, 4.19, 24.18], [-7.71, 3.32, 24.33], [-4.62, 1.95, 7.72], [-6.15, 1.13, 7.48], [-6.15, 0.0, 8.95], [-4.62, 3.29, 8.99], [-4.62, 2.17, 10.56], [-6.15, 1.08, 10.53], [-6.15, 0.0, 12.07], [-4.62, 3.27, 12.08], [-4.61, 2.18, 13.61], [-6.15, 1.09, 13.61], [-6.15, 0.0, 15.15], [-4.61, 3.26, 15.15], [-4.61, 2.18, 16.69], [-6.15, 1.09, 16.69], [-6.15, 0.0, 18.22], [-4.61, 3.26, 18.22], [-4.61, 2.18, 19.78], [-6.15, 1.09, 19.76], [-6.15, -0.0, 21.29], [-4.61, 3.26, 21.34], [-4.61, 2.18, 22.94], [-6.16, 1.15, 22.84], [-6.17, 4.21, 24.13], [-4.66, 3.3, 24.4], [-1.54, 1.95, 7.72], [-3.08, 1.13, 7.48], [-3.08, 0.0, 8.95], [-1.54, 3.29, 8.99], [-1.54, 2.17, 10.56], [-3.08, 1.08, 10.53], [-3.08, 0.0, 12.07], [-1.54, 3.27, 12.08], [-1.54, 2.18, 13.61], [-3.08, 1.09, 13.61], [-3.08, 0.0, 15.15], [-1.54, 3.26, 15.15], [-1.54, 2.18, 16.69], [-3.08, 1.09, 16.69], [-3.08, 0.0, 18.22], [-1.54, 3.26, 18.22], [-1.55, 2.18, 19.77], [-3.08, 1.08, 19.79], [-3.08, 0.01, 21.36], [-1.55, 3.26, 21.31], [-1.56, 2.18, 22.87], [-3.08, 1.08, 22.97], [-3.09, 4.23, 24.53], [-1.51, 3.27, 24.36], [-13.85, 1.95, 7.72], [-0.0, 1.13, 7.48], [-0.0, 0.0, 8.95], [-13.84, 3.29, 8.99], [-13.84, 2.17, 10.56], [-0.0, 1.08, 10.53], [-0.0, 0.0, 12.07], [-13.84, 3.27, 12.08], [-13.84, 2.18, 13.61], [0.0, 1.09, 13.61], [-15.38, 0.0, 15.15], [-13.84, 3.26, 15.15], [-13.84, 2.18, 16.69], [-15.38, 1.09, 16.69], [0.0, 0.0, 18.22], [-13.84, 3.26, 18.22], [-13.85, 2.18, 19.76], [-0.01, 1.09, 19.76], [-0.01, 4.34, 21.29], [-13.85, 3.26, 21.31], [-13.84, 2.18, 22.88], [-15.38, 1.13, 22.83], [-0.02, 4.23, 24.17], [-13.83, 3.37, 24.32], [-14.75, 1.72, 52.98], [-13.45, 3.9, 52.52], [-0.63, 3.9, 50.61], [-14.71, 1.72, 48.79], [-13.42, 3.9, 47.91], [-14.72, 1.72, 46.14], [-13.44, 3.9, 45.28], [-0.61, 3.9, 43.45], [-14.7, 1.73, 41.63], [-13.42, 3.9, 40.76], [-14.72, 1.72, 38.99], [-13.44, 3.9, 38.13], [-0.61, 3.9, 36.3], [-14.7, 1.73, 34.48], [-13.42, 3.9, 33.62], [-14.72, 1.72, 31.85], [-13.49, 3.96, 31.01], [-0.63, 3.94, 29.08], [-14.49, 1.7, 27.52], [-13.3, 3.79, 26.51], [-10.9, 3.9, 52.98], [-9.6, 1.73, 52.52], [-12.16, 1.73, 50.61], [-10.86, 3.9, 48.79], [-9.57, 1.72, 47.91], [-10.88, 3.9, 46.14], [-9.59, 1.73, 45.28], [-12.15, 1.73, 43.45], [-10.86, 3.9, 41.63], [-9.57, 1.72, 40.76], [-10.88, 3.9, 38.99], [-9.59, 1.73, 38.13], [-12.15, 1.73, 36.3], [-10.86, 3.9, 34.48], [-9.57, 1.72, 33.62], [-10.88, 3.9, 31.85], [-9.53, 1.61, 31.01], [-12.11, 1.82, 29.34], [-10.9, 4.13, 27.44], [-10.78, 1.74, 25.93], [-7.06, 1.72, 52.98], [-5.76, 3.9, 52.52], [-8.32, 3.9, 50.61], [-7.02, 1.72, 48.79], [-5.72, 3.9, 47.91], [-7.03, 1.72, 46.14], [-5.75, 3.9, 45.28], [-8.3, 3.9, 43.45], [-7.01, 1.73, 41.63], [-5.72, 3.9, 40.76], [-7.03, 1.72, 38.99], [-5.75, 3.9, 38.13], [-8.3, 3.9, 36.3], [-7.01, 1.73, 34.48], [-5.72, 3.9, 33.62], [-7.03, 1.72, 31.85], [-5.69, 3.91, 30.94], [-8.28, 3.67, 29.09], [-6.87, 1.31, 27.43], [-6.05, 3.42, 26.44], [-3.21, 3.9, 52.98], [-1.91, 1.73, 52.52], [-4.47, 1.73, 50.61], [-3.17, 3.9, 48.79], [-1.88, 1.72, 47.91], [-3.19, 3.9, 46.14], [-1.9, 1.73, 45.28], [-4.46, 1.73, 43.45], [-3.17, 3.9, 41.63], [-1.88, 1.72, 40.76], [-3.19, 3.9, 38.99], [-1.9, 1.73, 38.13], [-4.46, 1.73, 36.3], [-3.17, 3.9, 34.48], [-1.88, 1.72, 33.62], [-3.19, 3.9, 31.85], [-1.89, 1.75, 30.95], [-4.42, 1.75, 29.09], [-2.97, 0.36, 26.71], [-1.06, 1.93, 26.03]], "largest_force_eV_per_A": 0.068}, "notes_on_the_results": {"warnings": ["Alone, the slab of SiC has states deep in its gap, as a face that isn't fully reconstructed does. Its bare levels, the dipole and the work may therefore be far from a real surface's, and so may the line-up where the crystals hardly bond.", "The joined cell has rearranged, moving an atom of Ag in Ag₂BaS₂ by 1.3 Å, and another search could end elsewhere."]}, "run_times": ["structure search with the learned potential PET-MAD and D3 (200 atoms): 711 s on 16 vCPUs (AMD EPYC).", "r²SCAN+rVV10 potentials and edges of a bulk crystal in our DFT code, 2 runs (2 to 5 atoms): 6 s each on 16 vCPUs (AMD EPYC, Intel Xeon).", "HSE06 band edges of a bulk crystal in our DFT code, 2 runs (2 to 5 atoms): 7 to 8 s each on 16 vCPUs (AMD EPYC, Intel Xeon).", "r²SCAN+rVV10 relaxation of a slab in our DFT code, 3 runs (80 to 200 atoms): 79 to 1,461 s each on 16 vCPUs (Intel Xeon).", "r²SCAN+rVV10 single point of a slab in our DFT code, 3 runs (80 to 200 atoms): 121 to 628 s each on 16 vCPUs (Intel Xeon)."]}